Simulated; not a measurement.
{"formula": "Sc4Pt2Ga5", "space_group": "P2/m", "property": "Bader charges", "method": {"name": "r²SCAN, with Bader's analysis of the density", "program": "our DFT code", "known_error": "In our tests on over 100 crystals, our DFT code's and VASP's mean charges of an element differed by 0.01 e in the median, and by about 0.3 e at most, in perchlorates, where our DFT code's match a calculation with all the electrons."}, "notes": ["Sites are numbered by element in the order of the structure's list, and are given only where an element's atoms differ by 0.05 e or more.", "A Bader charge is not an oxidation state: in a salt it's usually smaller, and in an alloy it also counts how the atoms share the space.", "Our own script averages the atoms' charges, and gives any maximum of the density on a bond between two like atoms of a non-metal or metalloid to those atoms.", "Electrons between the atoms, as in an electride, count as an atom's unless the density has a maximum there.", "The values leave out spin–orbit coupling."], "structure": {"cell": {"a": 6.898, "b": 3.227, "c": 9.048, "beta": 94.12}, "sites": [["Sc", "2m", 0.2495, 0, 0.5563], ["Sc", "2m", 0.3288, 0, 0.1209], ["Pt", "2n", 0.4287, 0.5, 0.3535], ["Ga", "1b", 0, 0.5, 0], ["Ga", "2n", 0.0504, 0.5, 0.3025], ["Ga", "2n", 0.3108, 0.5, 0.8435]], "relaxed_in": "r²SCAN", "starting_structure": "a guess, made by putting other elements into a known structure and scaling its cell"}, "values": {"mean_charges_e": {"Sc": 1.55, "Pt": -1.6, "Ga": -0.6}, "charges_of_unlike_sites_e": {"Sc1": 1.58, "Sc2": 1.52, "Ga1": -0.66, "Ga2": -0.6, "Ga3": -0.58}, "mean_basin_volumes_Å3": {"Sc": 11.3, "Pt": 23.6, "Ga": 21.7}}, "ground_state": {"method": "r²SCAN", "program": "our DFT code", "energy_above_hull_meV_per_atom": 133, "magnetic_order": "none"}, "run_times": {"this_property": ["Our DFT code, r²SCAN single point with Bader charges (11 atoms, 440 k-points): 12 s on 16 vCPUs (AMD EPYC)."]}}